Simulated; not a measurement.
{"formula": "Y4SnBi2", "space_group": "I-42d", "property": "plasma frequency and Fermi velocity", "method": {"name": "r²SCAN+rVV10", "program": "The DFT code and BoltzTraP2 26.3.1", "known_error": "In our tests on 28 metals, its plasma frequencies missed the measured ones by 13% in the median and were mostly too high, most of all in the magnets Fe and FeSn, at 1.7 and 2.6 times the measured."}, "notes": ["BoltzTraP2 interpolated the bands from 138 irreducible k-points. The sums over the Fermi surface are at 300 K, without spin–orbit coupling. The plasma frequency is Drude's, unscreened. All electrons are taken to have one mean free path λ, which isn't calculated. Correlations that make electrons heavier are left out.", "These are the figures of the magnetic order that is given, and can change much with that order.", "The remaining notes are on the crystal's structure and ground state.", "r²SCAN+rVV10 can give a metal moments that are too large, or that the real one lacks, and can choose the wrong order."], "structure": {"cell": {"a": 9.288, "c": 9.4}, "sites": [["Y", "16e", 0.0718, 0.1814, 0.2982], ["Sn", "4a", 0, 0, 0], ["Bi", "8d", 0.38, 0.25, 0.125]], "relaxed_in": "r²SCAN+rVV10", "starting_structure": "a guess, made by putting other elements into another crystal's structure, and relaxing or resizing it with learned potentials"}, "values": {"plasma_frequency_eV": 1.7, "rms_fermi_velocity_1e5_m_per_s": 2.86, "resistivity_times_mean_free_path_1e-16_ohm_m2": 52.9, "lowest_plasma_frequency_eV": 1.67, "highest_plasma_frequency_eV": 1.71, "resistivity_times_mean_free_path_along_best_axis_1e-16_ohm_m2": 52.8, "resistivity_times_mean_free_path_along_worst_axis_1e-16_ohm_m2": 52.9, "spin_polarisation_of_current_percent": 100}, "ground_state": {"method": "r²SCAN+rVV10", "program": "dft", "energy_above_hull_meV_per_atom": 48, "magnetic_order": "ferromagnetic"}, "notes_on_the_results": {"notes": ["The plasma frequency is 1.71 eV in the ab plane and 1.67 along c, with a root mean square of 1.70.", "The resistivity times λ is 52.8 × 10⁻¹⁶ Ω m² in the ab plane and 52.9 along c, with a harmonic mean of 52.9.", "The mean plasma frequency is 1.70 eV for the majority spin and 0.05 eV for the minority spin, which add in squares. In these sums the two spins have 0.39 and 0.00 states per eV and atom. With one relaxation time, the current's spin polarisation is 100%, in favour of the majority spin."]}, "run_times": {"this_property": ["r²SCAN+rVV10 single point with band energies, 5 runs (14 atoms, 6×6×6 k-mesh, spin-polarised): from 21 s (bands at 27 k-points) to 3.5 min (bands at 320 k-points) on 16 vCPUs, summing to 7.8 min.", "BoltzTraP2, band interpolation and Boltzmann transport, 3 runs (14 atoms, 18 bands): from 4 s (27 irreducible k-points) to 4 s (138 irreducible k-points) on 4 vCPUs (AMD EPYC), summing to 12 s.", "Together these used 2.1 vCPU-hours."]}}